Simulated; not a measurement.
{"formula": "Ag3At2Cl", "space_group": "Imm2", "property": "Bader charges", "method": {"name": "r²SCAN+rVV10, with Bader's analysis of the density", "program": "our DFT code", "known_error": "In our tests on over 100 crystals, our DFT code's and VASP's mean charges of an element differed by 0.01 e in the median, and by about 0.3 e at most, in perchlorates, where our DFT code's match a calculation with all the electrons."}, "notes": ["Sites are numbered by element in the order of the structure's list, and are given only where an element's atoms differ by 0.05 e or more.", "A Bader charge is not an oxidation state: in a salt it's usually smaller, and in an alloy it also counts how the atoms share the space.", "Our own script averages the atoms' charges, and gives any maximum of the density on a bond between two like atoms of a non-metal or metalloid to those atoms.", "The values leave out spin–orbit coupling.", "The remaining notes are on the crystal's structure and ground state.", "Nearly all the compounds of At from which the hull is built are copies of like elements' compounds, so a missing competing phase is likelier than usual.", "Spin–orbit coupling, left out unless a result names it, is strong in At. In our r²SCAN tests it raised four astatides' formation energies by 0.2 eV per At atom, lowered KAtF₄'s by as much, and narrowed the astatides' gaps by up to 0.9 eV.", "The ground state's two gaps alone don't show whether spin–orbit coupling has inverted the bands.", "r²SCAN+rVV10 puts Cu's and Ag's filled d levels too high, so such a compound's gap is typically 0.6 to 1.1 eV too narrow, and can close.", "With spin–orbit coupling a gap in r²SCAN+rVV10 is usually too narrow, unless the bands are inverted, so it needn't be nearer the real one than the gap without."], "caution": "The crystal's structure or ground state is in some doubt; see the notes after the results.", "values": {"mean_charges_e": {"Ag": 0.38, "At": -0.26, "Cl": -0.62}, "charges_of_unlike_sites_e": {"Ag1": 0.42, "Ag2": 0.36}, "mean_basin_volumes_Å3": {"Ag": 22.4, "At": 39.7, "Cl": 25.6}}, "structure": {"cell": {"a": 5.366, "b": 14.217, "c": 4.517}, "sites": [["Ag", "2a", 0, 0, 0], ["Ag", "4d", 0, 0.3461, 0.2665], ["At", "4d", 0, 0.1523, 0.4921], ["Cl", "2b", 0, 0.5, 0.5784]], "relaxed_in": "r²SCAN+rVV10", "starting_structure": "a guess, made by putting other elements into another crystal's structure, with its cell estimated from like compounds, by learned potentials and a fit to DFT's volumes"}, "ground_state": {"method": "r²SCAN+rVV10", "program": "our DFT code", "energy_above_hull_meV_per_atom": 54, "magnetic_order": "none"}, "notes_on_the_results": {"notes": ["The remaining notes are on the crystal's structure and ground state.", "The crystal's relaxation moved far from the starting structure."]}, "run_times": {"this_property": ["Our DFT code, r²SCAN+rVV10 single point with Bader charges (6 atoms, 240 k-points): 55 s on 4 vCPUs (Intel Xeon)."]}}